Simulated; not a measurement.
{"material": "P4₂/mnm GeO₂(100) on Fm-3m PbSe(100)", "family": "junctions of semiconductors and insulators", "design": {"substrate": "PbSe", "film": "GeO2", "fit": 1}, "method": "One abrupt interface between two stoichiometric slabs in vacuum, at 0 K, with the film strained to the substrate. Indices are on the axes of each space group's standard setting. Each crystal was relaxed beforehand in r²SCAN+rVV10 in VASP. The learned potential PET-MAD ranked its faces and endings, and with D3 chose the arrangement, and but for magnetic metals and some other magnets set the film's thinning and inner displacements and each slab's far face, which DFT holds as they are. r²SCAN+rVV10 in our DFT code (PAW, 480 eV, dipole correction) relaxed up to 6 Å on each side of the interface, and the same atoms of each slab alone, for up to three pairs of endings. The values are those of the pair with the highest work of separation less the cost of its two cuts, which is the potential's less what the bare slabs gain in DFT. Band edges are those of the unstrained bulk crystals in HSE06, plus any spin–orbit shift, lined up by the atoms' potentials in each slab's middle, and followed to the interface along any field there. The spin–orbit shifts of PbSe are HSE06's own, on that build. They're how far the whole zone's edges move, against the mean potential, when the coupling is turned on. The spin–orbit shifts of GeO₂ are from r²SCAN in VASP.", "check_against_measurements": {"summary": "The valence offsets were compared with published measurements on 103 pairs, whatever face was measured, and the conduction offsets on 40, many of them derived from measured gaps. They were 0.91 and 0.93 eV off (root mean square). Half of the valence offsets were within 0.38 eV, but 19 missed by over 1 eV, and the worst by 3.9 eV. Sorted afterwards, those with a face that is said to be made neutral by a partly filled plane, or with a warning of a field, did no better than predicting no change, and those with a gap of over 6 eV were about 1.2 eV off. The work and the dipole are unchecked. About a fifth of the library was added after this comparison: most of its magnets, ordered alloys and semimetals, every crystal of over 24 atoms, and those with Pr, Nd or a noble gas.", "properties": {"valence offset": {"bar": "missed, with a mean error in a change of 0.92 eV, against a bar of 0.35 and 1.76 for predicting no change", "least_change_taken_as_resolved": "0.95 eV"}, "conduction offset": {"bar": "missed, with a mean error in a change of 0.70 eV, against a bar of 0.35 and 1.42 for predicting no change", "least_change_taken_as_resolved": "0.95 eV"}}}, "known_limit": "Our DFT code often warns that a k-mesh, which is shifted off Γ, lacks the crystal's symmetry. For 107 bulk crystals with that warning, the HSE06 gaps were within 0.1 eV of VASP's. Its effect on the slabs is untested.", "warnings": ["Nothing tests how far the two crystals would react in time, or whether this interface could be grown. Other faces, endings or oxygen contents can give very different values."], "caution": "Some of these results are doubtful; see the notes after them.", "substrate": {"formula": "PbSe", "space_group": "Fm-3m", "lattice_lengths_A": [6.145, 6.145, 6.145], "face": "(100)", "cells_in_the_ending": 1, "outer_planes_before_relaxing": "PbSe, PbSe at 3.1 Å", "on_the_relaxed_bare_face": "each element's outermost atom lies at a depth of 0.0 Å for Se and 0.0 Å for Pb", "hse06_gap_eV": 0.15, "r2scan_rvv10_gap_without_spin_orbit_coupling_eV": 0.57, "spin_orbit_coupling_included": true, "bare_ionisation_energy_eV": 4.46, "bare_electron_affinity_eV": 4.3}, "film": {"formula": "GeO2", "space_group": "P4_2/mnm", "lattice_lengths_A": [4.4, 4.4, 2.875], "face": "(100)", "cells_in_the_ending": 1, "outer_planes_before_relaxing": "O, Ge at 0.9 Å, O at 1.7 Å, O at 2.2 Å", "on_the_relaxed_bare_face": "each element's outermost atom lies at a depth of 0.0 Å for O and 1.0 Å for Ge", "note": "The lattice lengths are the unstrained crystal's, and the bare levels the strained film's.", "hse06_gap_eV": 3.75, "r2scan_rvv10_gap_without_spin_orbit_coupling_eV": 2.51, "spin_orbit_coupling_included": true, "bare_ionisation_energy_eV": 9.58, "bare_electron_affinity_eV": 5.83}, "fit": "3 cells of GeO₂(100) on 2 of PbSe(100), with [010] along [011], in 37.8 Å² and 104 atoms; the film is strained by +0.8% and −1.2% in the plane and +0.3% along its normal", "values": {"valence_offset_eV": -4.08, "conduction_offset_eV": -0.48, "work_of_separation_J_per_m2": 0.45, "shortest_distance_across_A": 2.75, "interface_dipole_eV": 1.05, "alignment": "a broken gap (type III), with the lower conduction edge in GeO₂ and the higher valence edge in PbSe"}, "standard_errors": {"valence_offset_eV": 0.2, "conduction_offset_eV": 0.2, "interface_dipole_eV": 0.2}, "definitions": {"valence_offset_eV": "The film's valence edge less the substrate's.", "conduction_offset_eV": "The film's conduction edge less the substrate's.", "work_of_separation_J_per_m2": "The energy to part the interface into two relaxed slabs, with the film still strained.", "shortest_distance_across_A": "The shortest distance between an atom of the substrate and one of the film.", "interface_dipole_eV": "How far joining raises the film's levels against the substrate's, from where a common vacuum level puts them.", "standard_errors": "Rough allowances for tied endings, a field in a slab, charge in r²SCAN's bands or a semimetal's gap on the k-mesh. They aren't statistical, and leave out the method's own error."}, "search": ["the learned potential PET-MAD, with D3's dispersion, relaxed 32 placings, and has a work of separation of 0.64 J/m² for this one", "PbSe ends, before relaxing and in one cell of its face, in PbSe, PbSe at 3.1 Å", "GeO₂ ends, before relaxing and in one cell of its face, in O, Ge at 0.9 Å, O at 1.7 Å, O at 2.2 Å"], "other_endings": [], "bonding": "shortest distance across 2.75 Å (O–Pb, the film's atom first); contacts within 1.17 times their covalent radii and 0.7 Å of both atoms' shortest: none", "structure": {"cell_A": [[4.345, 0.0, 0.0], [0.0, 8.69, 0.0], [0.0, 0.0, 56.0]], "symbols": "Pb Se Pb Se Pb Se Pb Se Pb Se Pb Se Pb Se Pb Se Pb Se Pb Se Pb Se Pb Se Pb Se Pb Se Pb Se Pb Se O Ge O O Ge O O Ge O O Ge O O Ge O O Ge O O Ge O O Ge O O Ge O O Ge O O Ge O O Ge O O Ge O O Ge O O Ge O O Ge O O Ge O O Ge O O Ge O O Ge O O Ge O O Ge O O Ge O O Ge O", "substrate_atoms": 32, "positions_from_the_learned_potential_A": [[2.17, 2.17, 7.26], [4.34, 8.68, 7.24], [4.34, 8.69, 10.13], [2.17, 2.17, 10.14], [2.17, 2.17, 13.34], [0.0, 0.0, 13.34], [0.0, 0.0, 16.41], [2.17, 2.17, 16.41], [2.17, 2.17, 19.49], [0.0, 0.0, 19.49], [0.0, 0.0, 22.56], [2.17, 2.17, 22.56], [2.16, 2.17, 25.78], [4.33, 0.0, 25.63], [4.31, 8.68, 28.68], [2.18, 2.17, 28.64], [2.17, 6.52, 7.26], [4.34, 4.34, 7.24], [4.34, 4.34, 10.13], [2.17, 6.51, 10.14], [2.17, 6.52, 13.34], [0.0, 4.35, 13.34], [0.0, 4.35, 16.41], [2.17, 6.52, 16.41], [2.17, 6.52, 19.49], [0.0, 4.35, 19.49], [0.0, 4.35, 22.56], [2.17, 6.52, 22.56], [2.16, 6.52, 25.78], [4.33, 4.35, 25.72], [4.3, 4.33, 28.73], [2.18, 6.53, 28.64], [2.32, 7.24, 48.76], [2.85, 8.69, 47.8], [3.92, 7.24, 47.02], [1.67, 0.0, 46.4], [0.75, 7.24, 45.59], [4.24, 0.0, 44.75], [2.07, 7.24, 44.23], [2.92, 8.69, 43.38], [3.76, 7.25, 42.52], [1.59, 0.0, 42.04], [0.75, 7.24, 41.17], [4.25, 8.69, 40.32], [2.08, 7.24, 39.83], [2.92, 8.69, 38.97], [3.76, 7.25, 38.11], [1.59, 0.0, 37.62], [0.75, 7.24, 36.76], [4.25, 0.0, 35.89], [2.06, 7.25, 35.36], [2.94, 0.0, 34.56], [3.84, 7.25, 33.7], [1.76, 0.0, 33.07], [0.69, 7.23, 32.35], [0.17, 8.69, 31.33], [2.32, 1.45, 48.76], [2.85, 2.9, 47.8], [3.92, 1.45, 47.02], [1.67, 2.9, 46.4], [0.75, 1.45, 45.59], [4.24, 2.9, 44.75], [2.07, 1.45, 44.23], [2.92, 2.9, 43.38], [3.76, 1.45, 42.52], [1.59, 2.9, 42.04], [0.75, 1.45, 41.17], [4.25, 2.89, 40.32], [2.08, 1.45, 39.83], [2.92, 2.9, 38.97], [3.76, 1.45, 38.11], [1.59, 2.9, 37.62], [0.75, 1.45, 36.76], [4.25, 2.9, 35.89], [2.06, 1.45, 35.36], [2.93, 2.9, 34.57], [3.84, 1.45, 33.7], [1.76, 2.9, 33.1], [0.69, 1.46, 32.35], [0.16, 2.92, 31.36], [2.32, 4.34, 48.76], [2.85, 5.79, 47.8], [3.92, 4.35, 47.02], [1.67, 5.79, 46.4], [0.75, 4.34, 45.59], [4.24, 5.79, 44.75], [2.07, 4.35, 44.23], [2.92, 5.79, 43.38], [3.76, 4.35, 42.52], [1.59, 5.8, 42.04], [0.75, 4.35, 41.17], [4.25, 5.79, 40.32], [2.08, 4.34, 39.83], [2.92, 5.79, 38.97], [3.76, 4.35, 38.11], [1.59, 5.8, 37.62], [0.75, 4.35, 36.76], [4.25, 5.8, 35.89], [2.06, 4.35, 35.37], [2.93, 5.8, 34.57], [3.84, 4.35, 33.73], [1.76, 5.8, 33.1], [0.7, 4.34, 32.39], [0.16, 5.77, 31.36]], "relaxed_positions_A": [[2.17, 2.17, 7.26], [4.34, 8.68, 7.24], [4.34, 8.69, 10.13], [2.17, 2.17, 10.14], [2.17, 2.17, 13.34], [0.0, 0.0, 13.34], [0.0, 0.0, 16.41], [2.17, 2.17, 16.41], [2.17, 2.17, 19.49], [0.0, 0.0, 19.49], [0.0, 0.0, 22.56], [2.17, 2.17, 22.56], [2.15, 2.17, 25.73], [4.33, -0.0, 25.62], [4.28, 8.68, 28.58], [2.16, 2.16, 28.69], [2.17, 6.52, 7.26], [4.34, 4.34, 7.24], [4.34, 4.34, 10.13], [2.17, 6.51, 10.14], [2.17, 6.52, 13.34], [0.0, 4.35, 13.34], [0.0, 4.35, 16.41], [2.17, 6.52, 16.41], [2.17, 6.52, 19.49], [0.0, 4.35, 19.49], [0.0, 4.35, 22.56], [2.17, 6.52, 22.56], [2.15, 6.52, 25.73], [4.33, 4.34, 25.7], [4.28, 4.34, 28.64], [2.16, 6.53, 28.69], [2.35, 7.24, 48.72], [2.87, 8.69, 47.75], [3.95, 7.24, 46.98], [1.7, 0.0, 46.35], [0.78, 7.24, 45.54], [4.27, 0.0, 44.7], [2.09, 7.24, 44.18], [2.95, 8.69, 43.33], [3.79, 7.25, 42.47], [1.62, 0.0, 41.99], [0.77, 7.24, 41.13], [4.28, 8.69, 40.27], [2.1, 7.24, 39.78], [2.95, 8.69, 38.92], [3.79, 7.25, 38.06], [1.62, 0.0, 37.58], [0.77, 7.24, 36.71], [4.26, 0.0, 35.87], [2.09, 7.25, 35.34], [2.95, 0.0, 34.5], [3.87, 7.24, 33.69], [1.77, -0.0, 33.05], [0.7, 7.23, 32.29], [0.14, 8.69, 31.33], [2.35, 1.45, 48.72], [2.87, 2.9, 47.75], [3.95, 1.45, 46.98], [1.7, 2.9, 46.35], [0.78, 1.45, 45.54], [4.27, 2.9, 44.7], [2.09, 1.45, 44.18], [2.95, 2.9, 43.33], [3.79, 1.45, 42.47], [1.62, 2.9, 41.99], [0.77, 1.45, 41.13], [4.28, 2.89, 40.27], [2.1, 1.45, 39.78], [2.95, 2.9, 38.92], [3.79, 1.45, 38.06], [1.62, 2.9, 37.58], [0.77, 1.45, 36.71], [4.26, 2.9, 35.87], [2.09, 1.45, 35.34], [2.95, 2.89, 34.51], [3.87, 1.45, 33.69], [1.77, 2.9, 33.07], [0.7, 1.46, 32.29], [0.13, 2.92, 31.36], [2.35, 4.34, 48.72], [2.87, 5.79, 47.75], [3.95, 4.35, 46.98], [1.7, 5.79, 46.35], [0.78, 4.35, 45.54], [4.27, 5.79, 44.7], [2.09, 4.35, 44.18], [2.95, 5.79, 43.33], [3.79, 4.35, 42.47], [1.62, 5.8, 41.99], [0.77, 4.35, 41.13], [4.28, 5.79, 40.27], [2.1, 4.34, 39.78], [2.95, 5.79, 38.92], [3.79, 4.35, 38.06], [1.62, 5.8, 37.58], [0.77, 4.35, 36.71], [4.26, 5.8, 35.87], [2.08, 4.35, 35.35], [2.95, 5.8, 34.51], [3.87, 4.35, 33.72], [1.77, 5.79, 33.07], [0.7, 4.35, 32.34], [0.13, 5.77, 31.36]], "largest_force_eV_per_A": 0.039}, "notes_on_the_results": {"warnings": ["Spin–orbit coupling may close or invert PbSe's gap, so its edges may be out by a few tenths of an eV.", "The slab of GeO₂ carries a field, by which its levels are put 0.16 eV lower at the interface than in its middle. The values are less sure for that.", "In r²SCAN's narrower gaps the two crystals' bands overlap, so charge that passes between them may make the offsets too small.", "The comparison with measurements had no search of the whole zone, and took every spin–orbit shift from r²SCAN, so it doesn't test how the edges of PbSe are found here."]}, "run_times": ["structure search with the learned potential PET-MAD and D3 (104 atoms): 281 s on 16 vCPUs (AMD EPYC).", "r²SCAN+rVV10 potentials and edges of a bulk crystal in our DFT code, 2 runs (2 to 6 atoms): 4 s each on 16 vCPUs (AMD EPYC).", "HSE06 band edges of a bulk crystal in our DFT code, 2 runs (2 to 6 atoms): 5 to 6 s each on 16 vCPUs (AMD EPYC).", "r²SCAN+rVV10 relaxation of a slab in our DFT code, 3 runs (32 to 104 atoms): 19 to 294 s each on 16 vCPUs (AMD EPYC).", "r²SCAN+rVV10 single point of a slab in our DFT code, 3 runs (32 to 104 atoms): 26 to 228 s each on 16 vCPUs (AMD EPYC, Intel Xeon).", "HSE06 band edges of PbSe, at listed points and over the zone, in our DFT code (2 atoms): 9 s on 16 vCPUs (Intel Xeon).", "HSE06 band edges of PbSe over the zone, without and with spin–orbit coupling, each started from r²SCAN, in our DFT code (2 atoms): 41 s on 16 vCPUs (Intel Xeon).", "HSE06 band edges of GeO₂, at listed points and over the zone, in our DFT code (6 atoms): 7 s on 16 vCPUs (AMD EPYC)."]}